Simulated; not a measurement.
{"series": "Wet etching by F⁻, with 3 further water molecules: Ge–GeH₃, with H or OH on the centre", "what_changes": "the number of OH groups on the centre", "about": "These values are gathered from the members' own records, and the series may have further members that aren't given here. A pair of members is compared in the methods that have both. The methods disagree on it if two put it in opposite orders, each by more than any stated margin, and it's otherwise too close to tell if one is within that margin. Signs are counted likewise. A percentage is null where the mean size is within the margin. Agreement between methods doesn't show that they're right.", "quantities": [{"quantity": "the free-energy barrier at 25 °C, in kJ/mol, as the largest rise from the separate reactants, their complex or an intermediate", "methods_and_checks": ["Each cluster is a free molecule, whose name gives the bond that breaks after a dash, or as atoms 1 and 2 of its SMILES, and one step's rate isn't a film's etch rate. The functionals' values are def2-TZVPD single points by PySCF 2.15.1, in SMD water unless another continuum is named, on B3LYP-D4's structures, which a learned potential proposed, and with B3LYP-D4's vibrations. Any CCSD(T) is Psi4 1.11's DLPNO, with MP2's correction to the basis limit and ωB97M-V's solvation. The separate reactants are the cluster alone, and the etchant with its waters, each at 1 mol/L but for water, which is pure. Every method's barrier is along the path whose top is the lowest found by ωB97M-V, though it may start from a minimum beside that path, and every method's highest free energy is on that same path, which needn't be the lowest by the other methods. These calculations missed their check against measurements. ωB97M-V's barriers are 13 kJ/mol (17%) off on average for molecules in water, and order 49 of 53 clearly different pairs rightly, but its differences are about as far off as the measured ones are large. Against films' etch rates it's 27 kJ/mol (30%) off for Si, Ge and their compounds, and 44 (54%) too low for metals' oxides. It orders only 24 of 35 clear pairs of films rightly, and wrongly makes nitride faster than silica in dilute HF, and Ge slower than Si in H₂O₂."], "members": [{"member": "GeH₃–GeH₃", "note": "Direct.", "ωB97M-V": 151.6, "PBE0-D3(BJ)": 152.5, "r²SCAN-D4": 139.5, "LC-ωPBE-D3(BJ)": 165.5, "CCSD(T)": 167.1, "ωB97M-V in C-PCM": 142.1}, {"member": "GeH₂(OH)–GeH₃", "note": "Associative.", "ωB97M-V": 126.7, "PBE0-D3(BJ)": 127.7, "r²SCAN-D4": 110.2, "LC-ωPBE-D3(BJ)": 141.2, "ωB97M-V in C-PCM": 106.1}, {"member": "GeH(OH)₂–GeH₃", "note": "Associative.", "ωB97M-V": 114.5, "PBE0-D3(BJ)": 116.6, "r²SCAN-D4": 106.8, "LC-ωPBE-D3(BJ)": 135.3, "ωB97M-V in C-PCM": 94.2}, {"member": "Ge(OH)₃–GeH₃", "note": "Associative.", "ωB97M-V": 131.1, "PBE0-D3(BJ)": 124.5, "r²SCAN-D4": 116.5, "LC-ωPBE-D3(BJ)": 146.9, "ωB97M-V in C-PCM": 112.5}], "agreement": {"margin": 4.0, "all methods": {"on_each_member's_sign": {"agree": 4, "disagree": 0}, "on_each_pair's_order": {"agree": 4, "disagree": 0, "too_close_to_tell": 2}}, "PBE0-D3(BJ) against ωB97M-V": {"on_each_member's_sign": {"agree": 4, "disagree": 0}, "on_each_pair's_order": {"agree": 5, "disagree": 0, "too_close_to_tell": 1}, "mean_difference": -0.65, "mean_absolute_difference_as_percent_of_the_mean_size": 2.0, "mean_absolute_difference_in_changes_between_members_as_percent_of_their_mean_size": 22.6}, "r²SCAN-D4 against ωB97M-V": {"on_each_member's_sign": {"agree": 4, "disagree": 0}, "on_each_pair's_order": {"agree": 5, "disagree": 0, "too_close_to_tell": 1}, "mean_difference": -12.7, "mean_absolute_difference_as_percent_of_the_mean_size": 9.7, "mean_absolute_difference_in_changes_between_members_as_percent_of_their_mean_size": 25.0}, "LC-ωPBE-D3(BJ) against ωB97M-V": {"on_each_member's_sign": {"agree": 4, "disagree": 0}, "on_each_pair's_order": {"agree": 6, "disagree": 0}, "mean_difference": 16.3, "mean_absolute_difference_as_percent_of_the_mean_size": 12.4, "mean_absolute_difference_in_changes_between_members_as_percent_of_their_mean_size": 19.0}, "ωB97M-V in C-PCM against ωB97M-V": {"on_each_member's_sign": {"agree": 4, "disagree": 0}, "on_each_pair's_order": {"agree": 6, "disagree": 0}, "mean_difference": -17.2, "mean_absolute_difference_as_percent_of_the_mean_size": 13.2, "mean_absolute_difference_in_changes_between_members_as_percent_of_their_mean_size": 30.3}}}, {"quantity": "the path's highest free energy above the separate reactants at 25 °C, in kJ/mol", "methods_and_checks": ["Each cluster is a free molecule, whose name gives the bond that breaks after a dash, or as atoms 1 and 2 of its SMILES, and one step's rate isn't a film's etch rate. The functionals' values are def2-TZVPD single points by PySCF 2.15.1, in SMD water unless another continuum is named, on B3LYP-D4's structures, which a learned potential proposed, and with B3LYP-D4's vibrations. Any CCSD(T) is Psi4 1.11's DLPNO, with MP2's correction to the basis limit and ωB97M-V's solvation. The separate reactants are the cluster alone, and the etchant with its waters, each at 1 mol/L but for water, which is pure. Every method's barrier is along the path whose top is the lowest found by ωB97M-V, though it may start from a minimum beside that path, and every method's highest free energy is on that same path, which needn't be the lowest by the other methods. These calculations missed their check against measurements. ωB97M-V's barriers are 13 kJ/mol (17%) off on average for molecules in water, and order 49 of 53 clearly different pairs rightly, but its differences are about as far off as the measured ones are large. Against films' etch rates it's 27 kJ/mol (30%) off for Si, Ge and their compounds, and 44 (54%) too low for metals' oxides. It orders only 24 of 35 clear pairs of films rightly, and wrongly makes nitride faster than silica in dilute HF, and Ge slower than Si in H₂O₂."], "members": [{"member": "GeH₃–GeH₃", "ωB97M-V": 151.6, "PBE0-D3(BJ)": 152.5, "r²SCAN-D4": 139.5, "LC-ωPBE-D3(BJ)": 165.5, "CCSD(T)": 167.1, "ωB97M-V in C-PCM": 142.1}, {"member": "GeH₂(OH)–GeH₃", "ωB97M-V": 126.7, "PBE0-D3(BJ)": 127.7, "r²SCAN-D4": 110.2, "LC-ωPBE-D3(BJ)": 141.2, "ωB97M-V in C-PCM": 106.1}, {"member": "GeH(OH)₂–GeH₃", "ωB97M-V": 114.5, "PBE0-D3(BJ)": 116.6, "r²SCAN-D4": 106.8, "LC-ωPBE-D3(BJ)": 135.3, "ωB97M-V in C-PCM": 94.2}, {"member": "Ge(OH)₃–GeH₃", "ωB97M-V": 131.1, "PBE0-D3(BJ)": 124.5, "r²SCAN-D4": 116.5, "LC-ωPBE-D3(BJ)": 146.9, "ωB97M-V in C-PCM": 112.5}], "agreement": {"margin": 4.0, "all methods": {"on_each_member's_sign": {"agree": 4, "disagree": 0}, "on_each_pair's_order": {"agree": 4, "disagree": 0, "too_close_to_tell": 2}}, "PBE0-D3(BJ) against ωB97M-V": {"on_each_member's_sign": {"agree": 4, "disagree": 0}, "on_each_pair's_order": {"agree": 5, "disagree": 0, "too_close_to_tell": 1}, "mean_difference": -0.65, "mean_absolute_difference_as_percent_of_the_mean_size": 2.0, "mean_absolute_difference_in_changes_between_members_as_percent_of_their_mean_size": 22.6}, "r²SCAN-D4 against ωB97M-V": {"on_each_member's_sign": {"agree": 4, "disagree": 0}, "on_each_pair's_order": {"agree": 5, "disagree": 0, "too_close_to_tell": 1}, "mean_difference": -12.7, "mean_absolute_difference_as_percent_of_the_mean_size": 9.7, "mean_absolute_difference_in_changes_between_members_as_percent_of_their_mean_size": 25.0}, "LC-ωPBE-D3(BJ) against ωB97M-V": {"on_each_member's_sign": {"agree": 4, "disagree": 0}, "on_each_pair's_order": {"agree": 6, "disagree": 0}, "mean_difference": 16.3, "mean_absolute_difference_as_percent_of_the_mean_size": 12.4, "mean_absolute_difference_in_changes_between_members_as_percent_of_their_mean_size": 19.0}, "ωB97M-V in C-PCM against ωB97M-V": {"on_each_member's_sign": {"agree": 4, "disagree": 0}, "on_each_pair's_order": {"agree": 6, "disagree": 0}, "mean_difference": -17.2, "mean_absolute_difference_as_percent_of_the_mean_size": 13.2, "mean_absolute_difference_in_changes_between_members_as_percent_of_their_mean_size": 30.3}}}]}